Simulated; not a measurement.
{"material": "Pmc2₁ AlInN₂(110) [wurtzite (10-10)] on R-3m RbErS₂(0001)", "family": "junctions of semiconductors and insulators", "design": {"substrate": "RbErS2", "film": "AlInN2", "fit": 1}, "method": "One abrupt interface between two stoichiometric slabs in vacuum, at 0 K, with the film strained to the substrate. Indices are on the axes of each space group's standard setting. Each crystal was relaxed beforehand in r²SCAN+rVV10 in VASP. The learned potential PET-MAD ranked its faces and endings, and with D3 chose the arrangement, and but for magnetic metals and some other magnets set the film's thinning and inner displacements and each slab's far face, which DFT holds as they are. r²SCAN+rVV10 in our DFT code (PAW, 480 eV, dipole correction) relaxed up to 6 Å on each side of the interface, and the same atoms of each slab alone, for up to three pairs of endings. The values are those of the pair with the highest work of separation less the cost of its two cuts, which is the potential's less what the bare slabs gain in DFT. Band edges are those of the unstrained bulk crystals in HSE06, plus any spin–orbit shift from r²SCAN in VASP, lined up by the atoms' potentials in each slab's middle, and followed to the interface along any field there.", "check_against_measurements": {"summary": "The valence offsets were compared with published measurements on 103 pairs, whatever face was measured, and the conduction offsets on 40, many of them derived from measured gaps. They were 0.91 and 0.93 eV off (root mean square). Half of the valence offsets were within 0.38 eV, but 19 missed by over 1 eV, and the worst by 3.9 eV. Sorted afterwards, those with a face that is said to be made neutral by a partly filled plane, or with a warning of a field, did no better than predicting no change, and those with a gap of over 6 eV were about 1.2 eV off. The work and the dipole are unchecked. About a fifth of the library was added after this comparison: most of its magnets, ordered alloys and semimetals, every crystal of over 24 atoms, and those with Pr, Nd or a noble gas.", "properties": {"valence offset": {"bar": "missed, with a mean error in a change of 0.92 eV, against a bar of 0.35 and 1.76 for predicting no change", "least_change_taken_as_resolved": "0.95 eV"}, "conduction offset": {"bar": "missed, with a mean error in a change of 0.70 eV, against a bar of 0.35 and 1.42 for predicting no change", "least_change_taken_as_resolved": "0.95 eV"}}}, "known_limit": "Where our DFT code holds a lanthanide's 4f shell in the core, it uses pslibrary's PAW files with an added f projector. That projector was set by agreement with VASP, so a repeat in VASP isn't wholly independent.", "warnings": ["The 4f electrons of Er are held in the core, as for a trivalent atom, by pslibrary's PAW files with an added f projector that was set by agreement with VASP.", "AlInN₂ is a small ordered cell, which stands for a crystal whose mixed atoms are usually disordered. Its gap and band edges may differ from a random one's by a few tenths of an eV.", "Nothing tests how far the two crystals would react in time, or whether this interface could be grown. Other faces, endings or oxygen contents can give very different values."], "caution": "Some of these results are doubtful; see the notes after them.", "substrate": {"formula": "RbErS2", "space_group": "R-3m", "lattice_lengths_A": [3.999, 3.999, 22.825], "face": "(0001)", "cells_in_the_ending": 2, "outer_planes_before_relaxing": "Rb, S₂ at 2.3 Å", "on_the_relaxed_bare_face": "each element's outermost atom lies at a depth of 0.0 Å for Rb, 2.0 Å for S and 3.5 Å for Er", "hse06_gap_eV": 3.16, "r2scan_rvv10_gap_without_spin_orbit_coupling_eV": 2.63, "spin_orbit_coupling_included": true, "bare_ionisation_energy_eV": 2.02, "bare_electron_affinity_eV": -1.14}, "film": {"formula": "AlInN2", "space_group": "Pmc2_1", "lattice_lengths_A": [3.288, 5.762, 5.368], "face": "(110)", "cells_in_the_ending": 1, "outer_planes_before_relaxing": "AlInN₂, AlInN₂ at 1.0 Å, AlInN₂ at 2.9 Å", "on_the_relaxed_bare_face": "each element's outermost atom lies at a depth of 0.0 Å for N, 0.1 Å for In and 0.3 Å for Al", "note": "The lattice lengths are the unstrained crystal's, and the bare levels the strained film's.", "hse06_gap_eV": 2.51, "r2scan_rvv10_gap_without_spin_orbit_coupling_eV": 1.75, "spin_orbit_coupling_included": true, "bare_ionisation_energy_eV": 6.07, "bare_electron_affinity_eV": 3.55}, "fit": "3 cells of AlInN₂(110) on 8 of RbErS₂(0001), with [1-10] along [1-100], in 110.8 Å² and 264 atoms; the film is strained by +4.4% and −0.7% in the plane and −1.6% along its normal", "values": {"valence_offset_eV": -2.0, "conduction_offset_eV": -2.65, "work_of_separation_J_per_m2": 0.34, "shortest_distance_across_A": 3.04, "interface_dipole_eV": 2.04, "alignment": "staggered (type II), with the lower conduction edge in AlInN₂ and the higher valence edge in RbErS₂"}, "standard_errors": {}, "definitions": {"valence_offset_eV": "The film's valence edge less the substrate's.", "conduction_offset_eV": "The film's conduction edge less the substrate's.", "work_of_separation_J_per_m2": "The energy to part the interface into two relaxed slabs, with the film still strained.", "shortest_distance_across_A": "The shortest distance between an atom of the substrate and one of the film.", "interface_dipole_eV": "How far joining raises the film's levels against the substrate's, from where a common vacuum level puts them."}, "search": ["the learned potential PET-MAD, with D3's dispersion, relaxed 32 placings, and has a work of separation of 0.43 J/m² for this one", "RbErS₂(0001) is made neutral by a partly filled outer plane, and ends, before relaxing and in 2 cells of its face, in Rb, S₂ at 2.3 Å", "AlInN₂ ends, before relaxing and in one cell of its face, in AlInN₂, AlInN₂ at 1.0 Å, AlInN₂ at 2.9 Å", "AlInN₂'s indices are on its ordered cell's axes, and its (110) is the (10-10) face of its parent wurtzite", "the potential has no spin, and was given Y in place of Er"], "other_endings": [], "bonding": "shortest distance across 3.04 Å (N–Rb, the film's atom first); contacts within 1.17 times their covalent radii and 0.7 Å of both atoms' shortest: N–Rb 2.7 per nm² at 3.04–3.27 Å, Al–Rb 3.6 per nm² at 3.50–3.67 Å, In–Rb 1.8 per nm² at 3.60–3.67 Å", "structure": {"cell_A": [[-5.999, -3.463, 0.0], [7.999, -13.854, 0.0], [0.0, 0.0, 56.0]], "symbols": "Rb S S Er Er S S Rb Rb S S Er Er S S Rb Rb S S Er Er S S Rb Rb S S Er Er S S Rb Rb S S Er Er S S Rb Rb S S Er Er S S Rb Rb S S Er Er S S Rb Rb S S Er Er S S Rb Rb S S Er Er S S Rb Rb S S Er Er S S Rb Rb S S Er Er S S Rb Rb S S Er Er S S Rb N In Al N N Al In N N In Al N N Al In N N In Al N N Al In N N In Al N N Al In N N In Al N N Al In N N In Al N N Al In N N In Al N N Al In N N In Al N N Al In N N In Al N N Al In N N In Al N N Al In N N In Al N N Al In N N In Al N N Al In N N In Al N N Al In N N In Al N N Al In N N In Al N N Al In N N In Al N N Al In N N In Al N N Al In N N In Al N N Al In N N In Al N N Al In N N In Al N N Al In N N In Al N N Al In N", "substrate_atoms": 96, "positions_from_the_learned_potential_A": [[1.98, -10.4, 6.6], [-0.0, -11.54, 8.69], [1.99, -8.08, 8.66], [4.01, -9.23, 10.14], [-0.02, -9.25, 10.18], [2.01, -10.38, 11.66], [3.98, -6.93, 11.66], [2.0, -8.08, 13.98], [-0.0, -11.54, 13.98], [-0.0, -9.24, 16.33], [4.0, -9.24, 16.33], [4.0, -6.93, 17.79], [2.0, -10.39, 17.79], [2.0, -8.08, 19.25], [0.0, -11.54, 19.25], [4.0, -9.24, 21.59], [-0.0, -9.24, 21.59], [1.98, -10.39, 23.82], [-2.0, -10.37, 23.83], [-0.03, -11.55, 25.37], [2.01, -8.07, 25.36], [3.99, -9.25, 26.8], [0.02, -9.25, 26.84], [2.05, -10.52, 28.93], [-0.02, -6.94, 6.6], [-2.0, -8.08, 8.69], [-0.01, -4.62, 8.66], [2.01, -5.77, 10.14], [-2.02, -5.78, 10.18], [0.01, -6.92, 11.66], [1.98, -3.47, 11.66], [-0.0, -4.62, 13.98], [-2.0, -8.08, 13.98], [-2.0, -5.77, 16.33], [2.0, -5.77, 16.33], [2.0, -3.46, 17.79], [-0.0, -6.93, 17.79], [0.0, -4.62, 19.25], [-2.0, -8.08, 19.25], [2.0, -5.77, 21.59], [-2.0, -5.77, 21.59], [-0.02, -6.93, 23.84], [-3.99, -6.91, 23.86], [-2.02, -8.08, 25.43], [0.01, -4.61, 25.39], [2.0, -5.78, 26.82], [-1.99, -5.75, 26.88], [0.06, -6.99, 29.02], [-2.02, -3.48, 6.6], [-4.0, -4.62, 8.69], [5.99, -15.01, 8.66], [0.01, -2.3, 10.14], [3.98, -16.17, 10.18], [-1.99, -3.46, 11.66], [7.98, -13.86, 11.66], [-2.0, -1.15, 13.98], [-4.0, -4.62, 13.98], [-4.0, -2.31, 16.33], [-0.0, -2.31, 16.33], [-0.0, -0.0, 17.79], [-2.0, -3.46, 17.79], [-2.0, -1.15, 19.25], [-4.0, -4.62, 19.25], [-0.0, -2.31, 21.59], [-4.0, -2.31, 21.59], [-2.02, -3.47, 23.85], [-5.99, -3.47, 23.84], [-4.01, -4.63, 25.43], [-1.99, -1.15, 25.37], [-0.01, -2.3, 26.84], [3.99, -16.13, 26.84], [-2.04, -3.35, 29.06], [3.98, -13.87, 6.6], [2.0, -15.01, 8.69], [3.99, -11.55, 8.66], [6.01, -12.69, 10.14], [1.98, -12.71, 10.18], [4.01, -13.85, 11.66], [5.98, -10.4, 11.66], [4.0, -11.54, 13.98], [2.0, -15.01, 13.98], [2.0, -12.7, 16.33], [6.0, -12.7, 16.33], [6.0, -10.39, 17.79], [4.0, -13.85, 17.79], [4.0, -11.54, 19.25], [2.0, -15.01, 19.25], [6.0, -12.7, 21.59], [2.0, -12.7, 21.59], [3.99, -13.87, 23.82], [0.01, -13.85, 23.81], [1.98, -15.04, 25.38], [4.01, -11.54, 25.33], [5.98, -12.69, 26.82], [1.99, -12.7, 26.78], [3.9, -13.77, 28.93], [1.97, -9.2, 49.3], [0.88, -7.46, 49.33], [-2.17, -9.26, 49.12], [-1.44, -10.85, 49.4], [2.03, -5.78, 48.72], [1.0, -4.19, 48.61], [-2.15, -5.98, 48.68], [-1.08, -7.88, 48.53], [3.5, -8.38, 46.69], [2.31, -6.55, 46.64], [-0.73, -8.34, 46.64], [0.08, -10.03, 46.6], [-2.47, -8.42, 45.89], [-3.51, -6.84, 45.78], [-0.62, -5.14, 45.8], [0.41, -7.08, 45.74], [-1.04, -11.0, 43.92], [-2.2, -9.15, 43.89], [0.75, -7.5, 43.87], [1.59, -9.18, 43.78], [-0.98, -7.57, 43.08], [-2.04, -6.0, 42.98], [0.89, -4.31, 42.95], [1.91, -6.25, 42.92], [0.43, -10.15, 41.11], [-0.73, -8.3, 41.08], [2.22, -6.65, 41.06], [3.06, -8.33, 40.97], [0.49, -6.72, 40.26], [-0.56, -5.15, 40.17], [-3.63, -6.92, 40.14], [-2.61, -8.86, 40.11], [1.9, -9.3, 38.3], [0.74, -7.45, 38.27], [-2.31, -9.26, 38.25], [-1.46, -10.95, 38.15], [1.96, -5.87, 37.45], [0.91, -4.3, 37.35], [-2.16, -6.07, 37.33], [-1.14, -8.01, 37.3], [3.39, -8.43, 35.48], [2.23, -6.57, 35.44], [-0.85, -8.4, 35.45], [0.0, -10.09, 35.33], [-2.54, -8.48, 34.6], [-3.6, -6.93, 34.6], [-0.67, -5.2, 34.62], [0.32, -7.15, 34.53], [-1.16, -11.02, 32.72], [-2.27, -9.16, 32.54], [0.61, -7.52, 32.64], [1.47, -9.21, 32.51], [-1.06, -7.59, 31.78], [-2.07, -6.19, 32.17], [0.84, -4.43, 31.94], [1.78, -6.27, 31.86], [4.64, -13.81, 49.3], [3.55, -12.07, 49.33], [0.5, -13.88, 49.12], [1.23, -15.47, 49.4], [4.7, -10.4, 48.72], [3.66, -8.8, 48.61], [0.52, -10.6, 48.68], [1.59, -12.5, 48.53], [6.17, -13.0, 46.69], [4.98, -11.17, 46.64], [1.93, -12.96, 46.64], [2.74, -14.65, 46.6], [0.2, -13.04, 45.89], [-0.84, -11.46, 45.78], [2.05, -9.75, 45.8], [3.08, -11.7, 45.74], [1.62, -15.62, 43.92], [0.46, -13.77, 43.89], [3.41, -12.11, 43.87], [4.26, -13.8, 43.78], [1.68, -12.19, 43.08], [0.63, -10.62, 42.98], [3.56, -8.93, 42.95], [4.58, -10.87, 42.92], [3.1, -14.77, 41.11], [1.94, -12.92, 41.08], [4.88, -11.26, 41.06], [5.73, -12.95, 40.97], [3.16, -11.34, 40.26], [2.1, -9.77, 40.17], [-0.97, -11.54, 40.14], [0.05, -13.48, 40.11], [4.57, -13.92, 38.3], [3.41, -12.07, 38.27], [0.36, -13.88, 38.25], [1.2, -15.56, 38.15], [4.63, -10.49, 37.45], [3.58, -8.92, 37.35], [0.51, -10.69, 37.33], [1.53, -12.63, 37.3], [6.06, -13.05, 35.48], [4.9, -11.18, 35.44], [1.82, -13.01, 35.45], [2.67, -14.71, 35.33], [0.13, -13.1, 34.59], [-0.94, -11.55, 34.61], [2.0, -9.82, 34.62], [2.98, -11.77, 34.52], [1.51, -15.65, 32.71], [0.4, -13.78, 32.52], [3.27, -12.13, 32.61], [4.14, -13.83, 32.48], [1.61, -12.2, 31.75], [0.6, -10.8, 32.19], [3.52, -9.05, 31.96], [4.45, -10.88, 31.84], [-0.69, -4.58, 49.3], [-1.78, -2.84, 49.33], [-4.84, -4.65, 49.12], [-4.1, -6.23, 49.4], [-0.63, -1.16, 48.72], [6.33, -13.42, 48.61], [3.18, -15.22, 48.68], [-3.75, -3.26, 48.53], [0.84, -3.77, 46.69], [-0.36, -1.93, 46.64], [-3.4, -3.72, 46.64], [-2.59, -5.41, 46.6], [-5.13, -3.8, 45.89], [1.82, -16.07, 45.78], [4.71, -14.37, 45.8], [-2.25, -2.46, 45.74], [-3.71, -6.39, 43.92], [-4.87, -4.53, 43.89], [-1.92, -2.88, 43.87], [-1.08, -4.57, 43.78], [-3.65, -2.95, 43.08], [3.3, -15.24, 42.98], [6.23, -13.55, 42.95], [-0.75, -1.63, 42.92], [-2.24, -5.54, 41.11], [-3.4, -3.68, 41.08], [-0.45, -2.03, 41.06], [0.4, -3.72, 40.97], [-2.18, -2.1, 40.26], [4.77, -14.39, 40.17], [1.7, -16.16, 40.14], [-5.28, -4.24, 40.11], [-0.76, -4.68, 38.3], [-1.92, -2.83, 38.27], [-4.97, -4.64, 38.25], [-4.13, -6.33, 38.15], [-0.7, -1.25, 37.45], [6.24, -13.54, 37.35], [3.17, -15.31, 37.33], [-3.81, -3.39, 37.3], [0.73, -3.81, 35.48], [-0.44, -1.95, 35.44], [-3.52, -3.78, 35.45], [-2.66, -5.47, 35.33], [-5.21, -3.86, 34.59], [1.73, -16.16, 34.6], [4.66, -14.43, 34.62], [-2.35, -2.53, 34.53], [-3.82, -6.41, 32.71], [-4.92, -4.55, 32.53], [-2.06, -2.9, 32.64], [-1.2, -4.59, 32.5], [-3.71, -2.97, 31.76], [3.27, -15.43, 32.18], [6.2, -13.69, 31.94], [-0.87, -1.67, 31.86]], "relaxed_positions_A": [[1.98, -10.4, 6.6], [-0.0, -11.54, 8.69], [1.99, -8.08, 8.66], [4.01, -9.23, 10.14], [-0.02, -9.25, 10.18], [2.01, -10.38, 11.66], [3.98, -6.93, 11.66], [2.0, -8.08, 13.98], [0.0, -11.54, 13.98], [0.0, -9.24, 16.33], [4.0, -9.24, 16.33], [4.0, -6.93, 17.79], [2.0, -10.39, 17.79], [2.0, -8.08, 19.25], [0.0, -11.54, 19.25], [4.0, -9.24, 21.59], [0.0, -9.24, 21.59], [1.99, -10.4, 23.93], [-2.01, -10.38, 23.93], [-0.05, -11.55, 25.4], [2.0, -8.07, 25.4], [3.98, -9.24, 26.88], [-0.0, -9.26, 26.84], [1.97, -10.56, 28.9], [-0.02, -6.94, 6.6], [-2.0, -8.08, 8.69], [-0.01, -4.62, 8.66], [2.01, -5.77, 10.14], [-2.02, -5.78, 10.18], [0.01, -6.92, 11.66], [1.98, -3.47, 11.66], [0.0, -4.62, 13.98], [-2.0, -8.08, 13.98], [-2.0, -5.77, 16.33], [2.0, -5.77, 16.33], [2.0, -3.46, 17.79], [0.0, -6.93, 17.79], [0.0, -4.62, 19.25], [-2.0, -8.08, 19.25], [2.0, -5.77, 21.59], [-2.0, -5.77, 21.59], [-0.02, -6.93, 23.94], [-4.0, -6.92, 23.94], [-2.02, -8.08, 25.44], [0.01, -4.61, 25.43], [2.0, -5.77, 26.84], [-2.0, -5.77, 26.9], [0.08, -7.01, 28.98], [-2.02, -3.48, 6.6], [-4.0, -4.62, 8.69], [5.99, -15.01, 8.66], [0.01, -2.3, 10.14], [3.98, -16.17, 10.18], [-1.99, -3.46, 11.66], [7.98, -13.86, 11.66], [-2.0, -1.15, 13.98], [-4.0, -4.62, 13.98], [-4.0, -2.31, 16.33], [0.0, -2.31, 16.33], [0.0, 0.0, 17.79], [-2.0, -3.46, 17.79], [-2.0, -1.15, 19.25], [-4.0, -4.62, 19.25], [0.0, -2.31, 21.59], [-4.0, -2.31, 21.59], [-2.02, -3.47, 23.96], [-6.01, -3.48, 23.94], [-4.02, -4.64, 25.46], [-1.99, -1.17, 25.43], [-0.01, -2.32, 26.87], [3.97, -16.15, 26.86], [-2.07, -3.36, 29.05], [3.98, -13.87, 6.6], [2.0, -15.01, 8.69], [3.99, -11.55, 8.66], [6.01, -12.69, 10.14], [1.98, -12.71, 10.18], [4.01, -13.85, 11.66], [5.98, -10.4, 11.66], [4.0, -11.54, 13.98], [2.0, -15.01, 13.98], [2.0, -12.7, 16.33], [6.0, -12.7, 16.33], [6.0, -10.39, 17.79], [4.0, -13.85, 17.79], [4.0, -11.54, 19.25], [2.0, -15.01, 19.25], [6.0, -12.7, 21.59], [2.0, -12.7, 21.59], [3.99, -13.87, 23.95], [-0.01, -13.87, 23.93], [1.97, -15.05, 25.41], [4.0, -11.54, 25.39], [5.98, -12.71, 26.91], [1.97, -12.72, 26.78], [3.81, -13.8, 28.93], [1.99, -9.2, 49.25], [0.9, -7.46, 49.28], [-2.15, -9.27, 49.07], [-1.42, -10.85, 49.34], [2.05, -5.78, 48.66], [1.01, -4.19, 48.56], [-2.13, -5.99, 48.63], [-1.06, -7.88, 48.47], [3.52, -8.39, 46.63], [2.33, -6.56, 46.58], [-0.72, -8.34, 46.58], [0.1, -10.04, 46.55], [-2.45, -8.43, 45.83], [-3.49, -6.84, 45.72], [-0.6, -5.14, 45.75], [0.43, -7.08, 45.68], [-1.03, -11.01, 43.87], [-2.19, -9.15, 43.84], [0.76, -7.5, 43.82], [1.61, -9.19, 43.72], [-0.97, -7.58, 43.02], [-2.02, -6.01, 42.92], [0.91, -4.32, 42.9], [1.93, -6.25, 42.87], [0.45, -10.16, 41.06], [-0.71, -8.3, 41.03], [2.24, -6.65, 41.0], [3.08, -8.34, 40.91], [0.51, -6.72, 40.21], [-0.55, -5.16, 40.11], [-3.62, -6.93, 40.09], [-2.6, -8.87, 40.06], [1.92, -9.31, 38.24], [0.76, -7.45, 38.21], [-2.29, -9.26, 38.19], [-1.45, -10.95, 38.1], [1.98, -5.87, 37.4], [0.93, -4.31, 37.3], [-2.14, -6.08, 37.27], [-1.12, -8.02, 37.25], [3.41, -8.44, 35.44], [2.25, -6.57, 35.37], [-0.83, -8.4, 35.39], [0.02, -10.09, 35.28], [-2.52, -8.47, 34.55], [-3.59, -6.93, 34.53], [-0.65, -5.2, 34.52], [0.33, -7.15, 34.5], [-1.15, -11.02, 32.66], [-2.26, -9.15, 32.46], [0.62, -7.51, 32.58], [1.49, -9.2, 32.45], [-1.05, -7.57, 31.75], [-2.07, -6.16, 32.07], [0.85, -4.4, 31.77], [1.78, -6.24, 31.85], [4.66, -13.82, 49.25], [3.56, -12.08, 49.28], [0.51, -13.89, 49.07], [1.24, -15.47, 49.34], [4.72, -10.4, 48.66], [3.68, -8.81, 48.56], [0.53, -10.6, 48.63], [1.6, -12.5, 48.47], [6.19, -13.01, 46.63], [4.99, -11.17, 46.58], [1.95, -12.96, 46.58], [2.76, -14.65, 46.55], [0.22, -13.04, 45.83], [-0.83, -11.46, 45.72], [2.06, -9.76, 45.75], [3.1, -11.7, 45.68], [1.64, -15.63, 43.87], [0.48, -13.77, 43.84], [3.43, -12.12, 43.82], [4.27, -13.81, 43.72], [1.7, -12.19, 43.02], [0.65, -10.62, 42.92], [3.58, -8.93, 42.9], [4.6, -10.87, 42.87], [3.11, -14.78, 41.06], [1.95, -12.92, 41.03], [4.9, -11.27, 41.0], [5.75, -12.96, 40.91], [3.17, -11.34, 40.21], [2.12, -9.77, 40.11], [-0.95, -11.55, 40.09], [0.07, -13.48, 40.06], [4.59, -13.92, 38.24], [3.43, -12.07, 38.21], [0.38, -13.88, 38.19], [1.22, -15.57, 38.1], [4.65, -10.49, 37.4], [3.59, -8.92, 37.3], [0.52, -10.7, 37.27], [1.54, -12.63, 37.25], [6.08, -13.05, 35.44], [4.92, -11.18, 35.36], [1.83, -13.02, 35.38], [2.69, -14.71, 35.27], [0.15, -13.09, 34.54], [-0.93, -11.55, 34.53], [2.02, -9.82, 34.52], [3.0, -11.77, 34.48], [1.52, -15.65, 32.65], [0.41, -13.77, 32.44], [3.28, -12.12, 32.55], [4.16, -13.82, 32.43], [1.62, -12.18, 31.72], [0.6, -10.78, 32.1], [3.52, -9.01, 31.75], [4.46, -10.86, 31.84], [-0.68, -4.58, 49.25], [-1.77, -2.84, 49.28], [-4.82, -4.65, 49.07], [-4.09, -6.24, 49.34], [-0.62, -1.16, 48.66], [6.35, -13.43, 48.56], [3.2, -15.22, 48.63], [-3.73, -3.27, 48.47], [0.85, -3.77, 46.63], [-0.34, -1.94, 46.58], [-3.38, -3.73, 46.58], [-2.57, -5.42, 46.55], [-5.12, -3.81, 45.83], [1.84, -16.08, 45.72], [4.73, -14.38, 45.75], [-2.24, -2.46, 45.68], [-3.69, -6.39, 43.87], [-4.85, -4.54, 43.84], [-1.9, -2.88, 43.82], [-1.06, -4.57, 43.72], [-3.63, -2.96, 43.02], [3.31, -15.24, 42.92], [6.24, -13.55, 42.9], [-0.74, -1.64, 42.87], [-2.22, -5.54, 41.06], [-3.38, -3.69, 41.03], [-0.43, -2.03, 41.0], [0.41, -3.72, 40.91], [-2.16, -2.11, 40.21], [4.79, -14.39, 40.11], [1.72, -16.16, 40.09], [-5.26, -4.25, 40.06], [-0.75, -4.69, 38.24], [-1.91, -2.84, 38.21], [-4.96, -4.64, 38.19], [-4.11, -6.33, 38.1], [-0.69, -1.26, 37.4], [6.26, -13.54, 37.3], [3.19, -15.31, 37.27], [-3.79, -3.4, 37.25], [0.74, -3.82, 35.44], [-0.42, -1.95, 35.37], [-3.5, -3.78, 35.38], [-2.65, -5.47, 35.28], [-5.19, -3.85, 34.55], [1.74, -16.16, 34.52], [4.68, -14.42, 34.51], [-2.34, -2.53, 34.49], [-3.82, -6.41, 32.66], [-4.92, -4.53, 32.46], [-2.05, -2.88, 32.59], [-1.19, -4.58, 32.45], [-3.7, -2.96, 31.73], [3.27, -15.4, 32.09], [6.2, -13.64, 31.71], [-0.87, -1.64, 31.84]], "largest_force_eV_per_A": 0.061}, "notes_on_the_results": {"warnings": ["Alone, the slab of RbErS₂ has states deep in its gap, as a face that isn't fully reconstructed does. Its bare levels, the dipole and the work may therefore be far from a real surface's, and so may the line-up where the crystals hardly bond."]}, "run_times": ["structure search with the learned potential PET-MAD and D3 (264 atoms): 656 s on 16 vCPUs (AMD EPYC).", "r²SCAN+rVV10 potentials and edges of a bulk crystal in our DFT code, 2 runs (4 to 8 atoms): 5 to 11 s each on 16 vCPUs (AMD EPYC, Intel Xeon).", "HSE06 band edges of a bulk crystal in our DFT code (4 atoms): 19 s on 16 vCPUs (AMD EPYC).", "HSE06 band edges of a bulk crystal in our DFT code (8 atoms): 9 s on 16 vCPUs (AMD EPYC).", "r²SCAN+rVV10 relaxation of a slab in our DFT code, 3 runs (96 to 264 atoms): 101 to 681 s each on 16 vCPUs (Intel Xeon).", "r²SCAN+rVV10 single point of a slab in our DFT code (264 atoms): 247 s on 60 vCPUs (Intel Xeon).", "r²SCAN+rVV10 single point of a slab in our DFT code, 2 runs (96 to 168 atoms): 55 to 165 s each on 16 vCPUs (Intel Xeon)."]}